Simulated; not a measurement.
{"material": "Fm-3m Rh(100) on I-4 Hg₂GeSe₄(001)", "family": "metals on semiconductors and insulators", "design": {"substrate": "Hg2GeSe4", "film": "Rh", "fit": 1}, "method": "One abrupt interface between two stoichiometric slabs in vacuum, at 0 K, with the film strained to the substrate. Indices are on the axes of each space group's standard setting. Each crystal was relaxed beforehand in r²SCAN+rVV10 in VASP. The learned potential PET-MAD ranked its faces and endings, and with D3 chose the arrangement, and but for magnetic metals and some other magnets set the film's thinning and inner displacements and each slab's far face, which DFT holds as they are. r²SCAN+rVV10 in our DFT code (PAW, 480 eV, dipole correction) relaxed up to 6 Å on each side of the interface, and the same atoms of each slab alone, for up to three pairs of endings. The values are those of the pair with the highest work of separation less the cost of its two cuts, which is the potential's less what the bare slabs gain in DFT. Band edges are those of the unstrained bulk crystals in HSE06, plus any spin–orbit shift from r²SCAN in VASP, lined up by the atoms' potentials in each slab's middle, and followed to the interface along any field there.", "check_against_measurements": {"summary": "The barriers were compared with published measurements on 249 pairs, whatever face was measured and with a pair's two barriers related by its measured gap, and were 0.45 eV off for electrons and 0.53 for holes (root mean square), with the largest misses on wide gaps. Their differences between two substrates under one metal beat predicting none, though for electrons only narrowly without the gaps of over 5 eV, but those between two metals on one substrate didn't: they were 0.44 eV off against 0.38, though 70% of those measured at 0.2 eV or more had the right sign. The works were compared with those of 62 pairs, mostly from liquid drops on ceramics or glass and then raised by 28% (the median by which the solid metals' calculated surface energies exceed their liquids' measured surface tensions), and were 0.76 J/m² too high on average, most of all on nitrides, SiC and diamond, and their differences were worse than predicting none (1.04 against 0.54 J/m²). The dipole is unchecked. Where two metals' barriers were calculated to differ by 0.65 eV or more, the measured difference was typically a third of that, so a ranking of metals is the calculation's, and may not hold in real contacts. The 25 electron barriers that were calculated at 0.6 eV or less, with 1.5 eV or more for holes, were 0.5 eV too low on average. About a fifth of the library was added after this comparison: most of its magnets, ordered alloys and semimetals, every crystal of over 24 atoms, and those with Pr, Nd or a noble gas. Eleven electron barriers with those metals, seven of them Cr's, were then 0.77 eV off, or 0.43 without Cr on BN, which was 2.2 eV too low. Three more were stopped unfinished.", "properties": {"electron barrier": {"bar": "missed, with an error in a change of substrate of 0.63 eV, against a bar of 0.40 and 1.31 for predicting no change", "least_change_taken_as_resolved": "0.65 eV"}, "hole barrier": {"bar": "missed, with an error in a change of substrate of 0.80 eV, against a bar of 0.40 and 1.71 for predicting no change", "least_change_taken_as_resolved": "0.8 eV"}}, "failed": {"a barrier's change between two metals on one substrate": "an error of 0.44 eV, against a bar of 0.40 and 0.38 for predicting no change", "work of separation": "an error in a change of 1.04 J/m², against a bar of 0.45 and 0.54 for predicting no change"}}, "known_limit": "Against measurements of liquid metals on crystals with a gap, this method's works of separation did worse than predicting no change. They are those of ideal, clean faces, and can be many times the measured ones, above all on diamond, SiC and nitrides. Our DFT code often warns that a k-mesh, which is shifted off Γ, lacks the crystal's symmetry. For 107 bulk crystals with that warning, the HSE06 gaps were within 0.1 eV of VASP's. Its effect on the slabs is untested.", "warnings": ["Nothing tests how far the two crystals would react in time, or whether this interface could be grown. Other faces, endings or oxygen contents can give very different values."], "caution": "Some of these results are doubtful; see the notes after them.", "substrate": {"formula": "Hg2GeSe4", "space_group": "I-4", "lattice_lengths_A": [5.728, 5.728, 11.331], "face": "(001)", "cells_in_the_ending": 2, "outer_planes_before_relaxing": "Hg, Se₄ at 1.3 Å, Hg₂Ge₂ at 2.8 Å", "on_the_relaxed_bare_face": "each element's outermost atom lies at a depth of 0.0 Å for Hg, 0.1 Å for Se and 1.6 Å for Ge", "hse06_gap_eV": 1.12, "r2scan_rvv10_gap_without_spin_orbit_coupling_eV": 0.77, "spin_orbit_coupling_included": true, "bare_ionisation_energy_eV": 5.75, "bare_electron_affinity_eV": 4.63}, "film": {"formula": "Rh", "space_group": "Fm-3m", "lattice_lengths_A": [3.795, 3.795, 3.795], "face": "(100)", "cells_in_the_ending": 1, "outer_planes_before_relaxing": "Rh, Rh at 1.9 Å", "note": "The lattice lengths are the unstrained crystal's, and the bare levels the strained film's.", "bare_work_function_eV": 5.22}, "fit": "10 cells of Rh(100) on 2 of Hg₂GeSe₄(001), with [01-3] along [010], in 65.6 Å² and 126 atoms; the film is strained by −4.5% and −4.5% in the plane and +4.0% along its normal", "values": {"electron_barrier_eV": -0.28, "hole_barrier_eV": 1.4, "work_of_separation_J_per_m2": 2.39, "shortest_distance_across_A": 2.35, "interface_dipole_eV": 0.87}, "standard_errors": {"electron_barrier_eV": 0.28, "hole_barrier_eV": 0.28, "interface_dipole_eV": 0.28}, "definitions": {"electron_barrier_eV": "The substrate's conduction edge less the Fermi level.", "hole_barrier_eV": "The Fermi level less the substrate's valence edge.", "work_of_separation_J_per_m2": "The energy to part the interface into two relaxed slabs, with the film still strained.", "shortest_distance_across_A": "The shortest distance between an atom of the substrate and one of the film.", "interface_dipole_eV": "How far joining raises the film's levels against the substrate's, from where a common vacuum level puts them.", "standard_errors": "Rough allowances for tied endings, a field in a slab, charge in r²SCAN's bands or a semimetal's gap on the k-mesh. They aren't statistical, and leave out the method's own error."}, "search": ["the learned potential PET-MAD, with D3's dispersion, relaxed 32 placings, and has a work of separation of 2.39 J/m² for this one", "Hg₂GeSe₄(001) is made neutral by a partly filled outer plane, and ends, before relaxing and in 2 cells of its face, in Hg, Se₄ at 1.3 Å, Hg₂Ge₂ at 2.8 Å"], "other_endings": [], "bonding": "shortest distance across 2.35 Å (Rh–Se, the film's atom first); contacts within 1.17 times their covalent radii and 0.7 Å of both atoms' shortest: Rh–Se 19.8 per nm² at 2.35–2.56 Å, Rh–Ge 6.1 per nm² at 2.39–2.52 Å, Rh–Hg 4.6 per nm² at 2.77–2.87 Å", "structure": {"cell_A": [[0.0, 5.728, 0.0], [-11.456, 0.0, 0.0], [0.0, 0.0, 48.0]], "symbols": "Hg Se Se Se Se Hg Ge Hg Ge Se Se Se Se Hg Hg Se Se Se Se Hg Ge Hg Ge Se Se Se Se Hg Hg Se Se Se Se Hg Ge Hg Ge Se Se Se Se Hg Hg Se Se Se Se Hg Ge Hg Ge Se Se Se Se Hg Rh Rh Rh Rh Rh Rh Rh Rh Rh Rh Rh Rh Rh Rh Rh Rh Rh Rh Rh Rh Rh Rh Rh Rh Rh Rh Rh Rh Rh Rh Rh Rh Rh Rh Rh Rh Rh Rh Rh Rh Rh Rh Rh Rh Rh Rh Rh Rh Rh Rh Rh Rh Rh Rh Rh Rh Rh Rh Rh Rh Rh Rh Rh Rh Rh Rh Rh Rh Rh Rh", "substrate_atoms": 56, "positions_from_the_learned_potential_A": [[-2.87, 0.0, 6.85], [-1.01, 4.12, 7.1], [-10.27, 1.37, 6.97], [-6.92, 4.37, 6.97], [-4.73, 1.61, 7.1], [-8.59, 2.87, 8.33], [-11.28, 0.02, 8.54], [-2.87, 2.87, 8.84], [-5.91, 5.71, 8.53], [-9.91, 4.57, 10.05], [-1.43, 1.02, 10.05], [-4.31, 4.71, 10.05], [-7.27, 1.16, 10.06], [-0.0, 2.86, 11.39], [-5.73, 2.86, 11.39], [-9.68, 1.37, 12.73], [-7.5, 4.36, 12.73], [-3.95, 1.37, 12.73], [-1.78, 4.36, 12.73], [-5.73, 5.73, 14.22], [-8.59, 2.86, 14.22], [-0.0, 5.73, 14.22], [-2.86, 2.86, 14.22], [-7.1, 1.78, 15.71], [-10.09, 3.95, 15.71], [-1.37, 1.78, 15.71], [-4.36, 3.95, 15.71], [-8.59, 5.73, 17.05], [-2.86, 5.73, 17.05], [-6.82, 4.23, 18.39], [-4.64, 1.5, 18.39], [-1.09, 4.23, 18.39], [-10.37, 1.5, 18.39], [-2.86, 2.86, 19.89], [-5.73, 5.73, 19.89], [-8.59, 2.86, 19.89], [-0.0, 5.73, 19.89], [-4.23, 4.64, 21.38], [-7.22, 1.09, 21.38], [-9.96, 4.64, 21.38], [-1.5, 1.09, 21.38], [-5.95, 3.07, 22.5], [-0.3, 3.1, 22.65], [-4.2, 2.1, 25.39], [-1.69, 4.06, 24.64], [-9.6, 1.61, 23.77], [-7.49, 4.29, 24.25], [-11.41, 0.08, 24.58], [-3.88, 2.42, 27.72], [-5.96, 0.28, 25.41], [-8.93, 2.85, 25.7], [-2.72, 5.47, 27.67], [-6.98, 3.67, 27.83], [-8.33, 0.86, 27.16], [-0.09, 1.39, 27.69], [-10.56, 4.22, 27.12], [-0.8, 5.21, 41.15], [-1.37, 3.49, 39.22], [-1.94, 1.78, 37.26], [-1.37, 3.49, 35.3], [-1.93, 1.77, 33.34], [-1.36, 3.48, 31.36], [-1.97, 1.74, 29.07], [-9.96, 0.63, 41.15], [-10.53, 4.64, 39.22], [-11.11, 2.92, 37.26], [-10.53, 4.64, 35.3], [-11.11, 2.93, 33.31], [-10.54, 4.67, 31.33], [-11.12, 2.9, 29.51], [-11.11, 2.92, 41.15], [-0.22, 1.2, 39.22], [-0.8, 5.21, 37.26], [-0.22, 1.2, 35.3], [-0.8, 5.21, 33.32], [-0.23, 1.17, 31.33], [-0.74, 5.16, 29.06], [-6.53, 5.21, 41.15], [-7.1, 3.49, 39.22], [-7.67, 1.78, 37.26], [-7.1, 3.49, 35.3], [-7.68, 1.78, 33.34], [-7.11, 3.48, 31.42], [-7.61, 1.78, 29.23], [-7.67, 1.77, 41.15], [-8.24, 0.06, 39.22], [-8.82, 4.07, 37.26], [-8.24, 0.06, 35.3], [-8.83, 4.07, 33.34], [-8.25, 0.08, 31.37], [-8.82, 4.04, 29.48], [-8.82, 4.07, 41.15], [-9.39, 2.35, 39.22], [-9.96, 0.63, 37.26], [-9.39, 2.35, 35.3], [-9.97, 0.64, 33.33], [-9.39, 2.34, 31.38], [-9.87, 0.62, 29.26], [-4.24, 0.63, 41.15], [-4.81, 4.64, 39.22], [-5.38, 2.92, 37.26], [-4.81, 4.64, 35.3], [-5.38, 2.93, 33.36], [-4.8, 4.63, 31.43], [-5.37, 2.95, 29.48], [-5.38, 2.92, 41.15], [-5.95, 1.2, 39.22], [-6.52, 5.21, 37.26], [-5.95, 1.2, 35.3], [-6.52, 5.22, 33.35], [-5.94, 1.22, 31.41], [-6.52, 5.25, 29.55], [-1.94, 1.77, 41.15], [-2.52, 0.06, 39.22], [-3.09, 4.07, 37.26], [-2.51, 0.06, 35.3], [-3.08, 4.06, 33.31], [-2.49, 0.06, 31.35], [-3.05, 4.03, 29.48], [-3.09, 4.07, 41.15], [-3.66, 2.35, 39.22], [-4.23, 0.63, 37.26], [-3.66, 2.35, 35.3], [-4.22, 0.62, 33.35], [-3.64, 2.32, 31.38], [-4.28, 0.59, 29.38]], "relaxed_positions_A": [[-2.87, 0.0, 6.85], [-1.01, 4.12, 7.1], [-10.27, 1.37, 6.97], [-6.92, 4.37, 6.97], [-4.73, 1.61, 7.1], [-8.59, 2.87, 8.33], [-11.28, 0.02, 8.54], [-2.87, 2.87, 8.84], [-5.91, 5.71, 8.53], [-9.91, 4.57, 10.05], [-1.43, 1.02, 10.05], [-4.31, 4.71, 10.05], [-7.27, 1.16, 10.06], [0.0, 2.86, 11.39], [-5.73, 2.86, 11.39], [-9.68, 1.37, 12.73], [-7.5, 4.36, 12.73], [-3.95, 1.37, 12.73], [-1.78, 4.36, 12.73], [-5.73, 5.73, 14.22], [-8.59, 2.86, 14.22], [0.0, 5.73, 14.22], [-2.86, 2.86, 14.22], [-7.1, 1.78, 15.71], [-10.09, 3.95, 15.71], [-1.37, 1.78, 15.71], [-4.36, 3.95, 15.71], [-8.59, 5.73, 17.05], [-2.86, 5.73, 17.05], [-6.82, 4.23, 18.39], [-4.64, 1.5, 18.39], [-1.09, 4.23, 18.39], [-10.37, 1.5, 18.39], [-2.86, 2.86, 19.89], [-5.73, 5.73, 19.89], [-8.59, 2.86, 19.89], [0.0, 5.73, 19.89], [-4.23, 4.64, 21.38], [-7.22, 1.09, 21.38], [-9.96, 4.64, 21.38], [-1.5, 1.09, 21.38], [-5.96, 3.05, 22.53], [-0.36, 3.14, 22.71], [-4.1, 2.12, 25.36], [-1.63, 4.14, 24.71], [-9.61, 1.69, 23.64], [-7.46, 4.39, 24.14], [-11.37, 0.18, 24.58], [-3.93, 2.41, 27.75], [-5.97, 0.44, 25.34], [-8.95, 3.0, 25.55], [-2.73, 5.46, 27.74], [-7.06, 3.76, 27.86], [-8.25, 0.98, 26.78], [0.01, 1.34, 27.76], [-10.52, 4.24, 27.23], [-0.83, 5.2, 41.24], [-1.41, 3.48, 39.31], [-1.98, 1.76, 37.35], [-1.4, 3.48, 35.39], [-1.98, 1.76, 33.41], [-1.41, 3.47, 31.43], [-1.99, 1.75, 29.04], [-10.0, 0.61, 41.24], [-10.57, 4.62, 39.31], [-11.14, 2.91, 37.35], [-10.57, 4.63, 35.39], [-11.15, 2.91, 33.4], [-10.58, 4.63, 31.44], [-11.14, 2.9, 29.57], [-11.14, 2.91, 41.24], [-0.26, 1.19, 39.31], [-0.83, 5.2, 37.35], [-0.26, 1.19, 35.39], [-0.84, 5.2, 33.41], [-0.28, 1.18, 31.44], [-0.8, 5.17, 29.27], [-6.56, 5.2, 41.24], [-7.13, 3.48, 39.31], [-7.71, 1.76, 37.35], [-7.13, 3.48, 35.39], [-7.7, 1.76, 33.42], [-7.14, 3.46, 31.47], [-7.75, 1.7, 28.98], [-7.71, 1.76, 41.24], [-8.28, 0.04, 39.31], [-8.85, 4.05, 37.35], [-8.28, 0.04, 35.39], [-8.86, 4.05, 33.42], [-8.28, 0.06, 31.48], [-8.85, 4.04, 29.54], [-8.85, 4.05, 41.24], [-9.42, 2.33, 39.31], [-10.0, 0.62, 37.35], [-9.42, 2.33, 35.39], [-10.0, 0.62, 33.42], [-9.42, 2.33, 31.46], [-9.94, 0.61, 29.56], [-4.27, 0.61, 41.24], [-4.84, 4.62, 39.31], [-5.41, 2.91, 37.35], [-4.84, 4.63, 35.39], [-5.41, 2.91, 33.43], [-4.85, 4.62, 31.47], [-5.47, 2.92, 29.5], [-5.42, 2.91, 41.24], [-5.99, 1.19, 39.31], [-6.56, 5.2, 37.35], [-5.99, 1.19, 35.39], [-6.55, 5.2, 33.43], [-5.98, 1.2, 31.47], [-6.58, 5.29, 29.61], [-1.98, 1.76, 41.24], [-2.55, 0.04, 39.31], [-3.12, 4.05, 37.35], [-2.55, 0.04, 35.39], [-3.12, 4.05, 33.39], [-2.54, 0.05, 31.42], [-3.13, 4.0, 29.54], [-3.13, 4.05, 41.24], [-3.7, 2.33, 39.31], [-4.27, 0.62, 37.35], [-3.7, 2.33, 35.39], [-4.26, 0.61, 33.41], [-3.69, 2.32, 31.43], [-4.31, 0.6, 29.45]], "largest_force_eV_per_A": 0.042}, "notes_on_the_results": {"warnings": ["Hg₂GeSe₄'s bare levels, and so the dipole, are those of its partly filled plane, and may be far from a real surface's. So may the line-up, where the crystals hardly bond.", "The Fermi level has reached r²SCAN's own conduction band, whose carriers hold it back, so the barriers are less sure. The edges are read just behind the relaxed atoms.", "A negative barrier's size isn't reliable, since the edges were corrected after the charge had settled, and the k-mesh misses the band's extremum. It means that there is little or no barrier, and that the other is about the gap.", "The joined cell has rearranged, moving an atom of Se in Hg₂GeSe₄ by 3.0 Å, and another search could end elsewhere.", "The crystals have begun to react or mix, and the values include that. These atoms have lost at least half of their shortest bonds to their own crystal, and are bonded to the other: 1 Ge of Hg₂GeSe₄ (from Se to Rh) and 2 Se of Hg₂GeSe₄ (from Hg to Rh)."]}, "run_times": ["structure search with the learned potential PET-MAD and D3 (126 atoms): 397 s on 16 vCPUs (AMD EPYC).", "r²SCAN+rVV10 potentials and edges of a bulk crystal in our DFT code (7 atoms): 12 s on 16 vCPUs (AMD EPYC).", "HSE06 band edges of a bulk crystal in our DFT code (7 atoms): 19 s on 16 vCPUs (AMD EPYC).", "r²SCAN+rVV10 relaxation of a slab in our DFT code, 3 runs (56 to 126 atoms): 69 to 1,057 s each on 16 vCPUs (AMD EPYC).", "r²SCAN+rVV10 single point of a slab in our DFT code (126 atoms): 586 s on 60 vCPUs (Intel Xeon).", "r²SCAN+rVV10 single point of a slab in our DFT code, 2 runs (56 to 70 atoms): 85 to 96 s each on 16 vCPUs (AMD EPYC, Intel Xeon)."]}